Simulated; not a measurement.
{"formula": "Sc5Sb4Te", "space_group": "I4/m", "property": "orbital make-up of the electronic states", "method": {"name": "r²SCAN+rVV10, with Löwdin's projections of the states", "program": "our DFT code", "known_error": "In our tests on 61 crystals, our DFT code and VASP agreed within 0.05 eV on a centre and 1 point on a share nine times in ten, but another choice of orbitals often changes a share by 10 to 60% of itself, and typically moves a centre by 0.1 eV, or by 0.3 for an early metal's d and 0.7 for a metal's p."}, "notes": ["Our DFT code projects the states on free atoms' orbitals, made orthogonal by Löwdin's method, and our own script averages over energy, so counts and shares are approximate.", "A shell's centre is the mean energy of the middle 80% of its filled states, over all its element's atoms, and its marks are the means around their 10% and 90% points. Its count includes its share of the bonds, so a formally empty shell has one too.", "Energies are from the Fermi level, and states are counted down to −17 eV. A shell may have gaps between its marks, so its centre is a mean and needn't be a level. Weight in a distant band can pull a mark far out, and the centre too.", "Densities of states are of both spins, and are converged to about 5%, except beside narrow peaks and in dips. Those at the Fermi level are averaged over about 0.1 eV, so beside a steep edge they take in its tail.", "The rest of the states lies in shells that aren't named, such as most elements' outer s, or in no orbital, as between the atoms. Most metals' empty p shells aren't projected on, so their neighbours' counts and shares take in part of that weight.", "The d shell of Sc is wide enough to take in part of the neighbours' states, so its weight in the filled states and at the Fermi level can be too high.", "These states are calculated without spin–orbit coupling, which would split Sb 5p and Te 5p."], "values": {"filled_shells": {"Sc 3d": {"electrons_per_atom": 1.8, "centre_eV": -2.67, "lower_mark_eV": null, "upper_mark_eV": -0.8}, "Sb 5s": {"electrons_per_atom": 1.6, "centre_eV": -9.78, "lower_mark_eV": -10.5, "upper_mark_eV": -8.5}, "Sb 5p": {"electrons_per_atom": 4.0, "centre_eV": -2.9, "lower_mark_eV": -4.7, "upper_mark_eV": -1.7}, "Te 5s": {"electrons_per_atom": 1.7, "centre_eV": -12.6, "lower_mark_eV": -12.7, "upper_mark_eV": -11.3}, "Te 5p": {"electrons_per_atom": 4.6, "centre_eV": -4.2, "lower_mark_eV": -5.2, "upper_mark_eV": -2.5}}, "states_at_the_fermi_level_per_eV_per_atom": 0.26, "mean_states_per_eV_per_atom_in_ranges_from_the_fermi_level": {"−1.5 to 0 eV": 0.18, "−0.3 to 0 eV": 0.21, "0 to 0.3 eV": 0.33, "0 to 1.5 eV": 1.01}, "shares_at_the_fermi_level_percent": {"Sc 3d": 82, "Sb 5p": 10, "Te 5p": 2, "the rest": 6}, "states_at_the_fermi_level_per_eV_per_atom_of_its_element": {"Sc 3d": 0.42, "Sb 5s": 0.002, "Sb 5p": 0.064, "Te 5s": 0.002, "Te 5p": 0.044}}, "structure": {"cell": {"a": 9.265, "c": 5.855}, "sites": [["Sc", "2a", 0, 0, 0], ["Sc", "8h", 0.194, 0.3985, 0], ["Sb", "8h", 0.1018, 0.7014, 0], ["Te", "2b", 0, 0, 0.5]], "relaxed_in": "r²SCAN+rVV10", "starting_structure": "a guess, made by putting other elements into another crystal's structure, and relaxing or resizing it with learned potentials"}, "ground_state": {"method": "r²SCAN+rVV10", "program": "our DFT code", "energy_above_hull_meV_per_atom": 2, "magnetic_order": "none"}, "notes_on_the_results": {"notes": ["Part of Sc 3d lies far down, among the s bands, which pull its lower mark down to −6.8 eV, so that isn't given as a value.", "Within 1.5 eV of the Fermi level the density of states, per eV and atom and averaged over about 0.1 eV, is highest (2.39) at the upper end of that range. Within 1.5 eV of the Fermi level it is lowest (0.11) at −0.85 eV.", "The remaining notes are on the crystal's structure and ground state.", "An estimate puts this formula's other structure higher. It rests on a stored DFT result in VASP's r²SCAN, shifted by a fit to the scale of our DFT code's r²SCAN+rVV10. Only the shift depends on a structure that a learned potential relaxed."]}, "run_times": {"this_property": ["Our DFT code, r²SCAN+rVV10 single point with density of states (10 atoms, 7×7×7 k-mesh, 13×13×13 k-mesh for the density of states): 32 s on 16 vCPUs (AMD EPYC)."]}}